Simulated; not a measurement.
{"formula": "FrGa3Cl8", "space_group": "C2/m", "property": "effective masses", "method": {"name": "r²SCAN+rVV10 without spin–orbit coupling or phonons, as the bare bands' conductivity masses, averaged over each edge's carriers at 300 K", "program": "The DFT code and BoltzTraP2 26.3.1"}, "notes": ["A carrier's mass is the harmonic mean over directions.", "The distance to the next band is the least at one k-point, among the states within 0.1 eV of the edge.", "Values are capped at 50 mₑ. A heavier mass is only rough, and the interpolation's noise can make it far too light.", "Coordinates of k are in the reciprocal axes of the conventional cell.", "The remaining notes are on the crystal's structure and ground state.", "Nearly all the compounds of Fr from which the hull is built are copies of like elements' compounds, so a missing competing phase is likelier than usual.", "The gap of a halide in r²SCAN+rVV10 is typically 25 to 35% too narrow, by our tests."], "caution": "Some of these results are doubtful; see the notes after them.", "values": {"electron_mass_mₑ": 1.9, "electron_masses_by_direction_mₑ": {"along b": 1.2, "at 19° from the normal to the bc plane": 1.7, "at 19° from c": 8.9}, "electron_density_of_states_mass_mₑ": 3.6, "effective_density_of_conduction_states_at_300_K_per_cm3": 1.7e+20, "conduction_bottom_at": "near k = (0.35, 0, −0.07)", "distance_to_the_next_conduction_band_eV": 0.08, "hole_mass_mₑ": 6.3, "hole_masses_by_direction_mₑ": {"along b": 2.6, "along a": 12, "normal to the ab plane": "over 50"}, "hole_density_of_states_mass_mₑ": 12, "effective_density_of_valence_states_at_300_K_per_cm3": 1.1e+21, "valence_top_at": "zone-boundary point k = (0.5, 0.5, −0.5)", "distance_to_the_next_valence_band_eV": 0.67}, "structure": {"cell": {"a": 9.952, "b": 7.169, "c": 10.629, "beta": 96.63}, "sites": [["Fr", "2a", 0, 0, 0], ["Ga", "2c", 0, 0, 0.5], ["Ga", "4i", 0.4406, 0, 0.7246], ["Cl", "4i", 0.308, 0, 0.5474], ["Cl", "4i", 0.342, 0, 0.8982], ["Cl", "8j", 0.0711, 0.2534, 0.7295]], "relaxed_in": "r²SCAN+rVV10", "starting_structure": "a guess, made by putting other elements into another crystal's structure, with its cell estimated from like compounds, by learned potentials and a fit to DFT's volumes"}, "ground_state": {"method": "r²SCAN+rVV10", "program": "dft", "energy_above_hull_meV_per_atom": 49, "magnetic_order": "none"}, "notes_on_the_results": {"notes": ["Holes, whose edge lies at the zone-boundary point k = (0.5, 0.5, −0.5): 2.57 mₑ along b, 12.2 along a and 170 normal to the ab plane, with a harmonic mean of 6.29. Their density-of-states mass, with all bands and valleys, is 12.3 mₑ. At the edge's own wavevector, the next band lies 0.82 eV lower. Among the states within 0.1 eV of the edge, that vertical distance falls to about 0.67 eV.", "HSE06 puts the conduction bottom at zone-boundary point k = (0, 0, 0.5), so the electrons' masses may differ from these.", "HSE06 puts the valence top at zone-boundary point k = (0.5, 0.5, 0), so the holes' masses may differ from these."], "on_the_method": {"known_error": "We have no test on bands as narrow as its holes', whose masses depend strongly on the functional, and whose real carriers often hop as small polarons, while in our tests the electrons' masses of 12 semiconductors were 8% off HSE06's."}}, "run_times": {"this_property": ["r²SCAN+rVV10 single point with band energies, 5 runs (12 atoms, 30 k-points): from 9 s (bands at 44 k-points) to 86 s (bands at 320 k-points) on 16 vCPUs, summing to 4.2 min.", "r²SCAN+rVV10 single point with band energies (12 atoms, 30 k-points, bands at 2 k-points): 36 s on 4 vCPUs (Intel Xeon).", "BoltzTraP2, band interpolation and Boltzmann transport (12 atoms, 3 bands, 540 irreducible k-points): 4 s on 4 vCPUs (Intel Xeon).", "Together these used 70 vCPU-minutes."]}}